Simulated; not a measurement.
{"series": "On oxides, a metal atom takes 2 Cl and then 2 CO", "what_changes": "the surface", "about": "These values are gathered from the members' own records, and the series may have further members that aren't given here. A pair of members is compared in the methods that have both. The methods disagree on it if two put it in opposite orders, each by more than any stated margin, and it's otherwise too close to tell if one is within that margin. Signs are counted likewise. A percentage is null where the mean size is within the margin. Agreement between methods doesn't show that they're right.", "quantities": [{"quantity": "the energy to take up the last ligand, in eV", "methods_and_checks": ["A model of a step in thermal atomic layer etching. Materials and reagents are varied systematically, so this pair needn't be a known or workable etch. Each value is the energy of its equation's right side less the left, so a large positive one is a very unfavourable step. What isn't in square brackets is a gas. Each gas is the one written molecule, though some would condense or form dimers, as those of Al and Ga do strongly. Plane-wave PAW DFT, with no zero-point terms. Learned potentials proposed the structures, r²SCAN+rVV10 converged them, and any other method is a single point on those. RPBE has no dispersion term, so can put a state that dispersion binds, as it does a large adsorbed molecule, far too high. This sort of step hasn't been checked against measurements on surfaces. With two or more ligands on the atom, one search alone can miss a far lower form. "], "members": [{"member": "bare CaO(100)", "note": "One of its states wasn't found as a sound minimum, though it may have one."}, {"member": "bare CoO(100)", "note": "[Co with 2 Cl and 1 CO, 2 H] + CO → [Co with 2 Cl and 2 CO, 2 H]. In r²SCAN+rVV10 another spin of the surface lies within 0.3 eV, which the other methods didn't calculate and may prefer. With 2 Cl and 1 CO, the Co atom has moved 3.4 Å from its site, and is already partly removed. In the surface with 2 Cl and 1 CO on its Co atom and 2 H on its O atoms, the gap has all but closed in r²SCAN+rVV10, and the methods can differ much over that. On the surface CoC₂O₂Cl₂ is held as an anion, with a Bader charge of -0.8. With 2 Cl and 2 CO, the Co atom has moved 3.8 Å from its site, and is already partly removed. In the surface with 2 Cl and 2 CO on its Co atom and 2 H on its O atoms, the gap has all but closed in r²SCAN+rVV10, and the methods can differ much over that. By a learned potential, the surface with 2 Cl and 2 CO on its Co atom and 2 H on its O atoms is metastable by about 1.0 eV. HSE06-D3(BJ) and rev-vdW-DF2 are less sure here. Its own record lists a doubt.", "r²SCAN+rVV10": -0.96, "HSE06-D3(BJ)": -0.5, "rev-vdW-DF2": -1.2, "RPBE": -0.74}, {"member": "bare MgO(100)", "note": "One of its states wasn't found as a sound minimum, though it may have one."}, {"member": "bare NiO(100)", "note": "[Ni with 2 Cl and 1 CO, 2 H] + CO → [Ni with 2 Cl and 2 CO, 2 H]. With 2 Cl and 1 CO, the Ni atom has moved 3.2 Å from its site, and is already partly removed. In r²SCAN+rVV10 another spin of the surface lies within 0.3 eV, which the other methods didn't calculate and may prefer. With 2 Cl and 2 CO, the Ni atom has moved 3.5 Å from its site, and is already partly removed. By a learned potential, the surface with 2 Cl and 2 CO on its Ni atom and 2 H on its O atoms is metastable by about 0.8 eV. HSE06-D3(BJ) is less sure here. Its own record lists a doubt.", "r²SCAN+rVV10": -0.56, "HSE06-D3(BJ)": 0.05, "rev-vdW-DF2": -1.05, "RPBE": -0.67}, {"member": "bare wurtzite ZnO(10-10)", "note": "[Zn with 2 Cl and 1 CO, 2 H] + CO → [Zn with 2 Cl and 2 CO, 2 H]. With 2 Cl and 1 CO, the Zn atom has moved 5.7 Å from its site, and is already partly removed. With 2 Cl and 2 CO, the Zn atom has moved 7.1 Å from its site, and is already partly removed. By a learned potential, the surface with 2 Cl and 2 CO on its Zn atom and 2 H on its O atoms is metastable by about 0.8 eV.", "r²SCAN+rVV10": -0.3, "HSE06-D3(BJ)": -0.23, "rev-vdW-DF2": -0.26, "RPBE": 0.14, "ωB97M-V": -0.08}], "agreement": {"margin": 0.03, "all methods but RPBE": {"on_each_member's_sign": {"agree": 2, "disagree": 1}, "on_each_pair's_order": {"agree": 2, "disagree": 1}}, "all methods": {"on_each_member's_sign": {"agree": 1, "disagree": 2}, "on_each_pair's_order": {"agree": 2, "disagree": 1}}, "HSE06-D3(BJ) against r²SCAN+rVV10": {"on_each_member's_sign": {"agree": 2, "disagree": 1}, "on_each_pair's_order": {"agree": 2, "disagree": 1}, "mean_difference": 0.38, "mean_absolute_difference_as_percent_of_the_mean_size": 62.6, "mean_absolute_difference_in_changes_between_members_as_percent_of_their_mean_size": 81.8}, "rev-vdW-DF2 against r²SCAN+rVV10": {"on_each_member's_sign": {"agree": 3, "disagree": 0}, "on_each_pair's_order": {"agree": 3, "disagree": 0}, "mean_difference": -0.23, "mean_absolute_difference_as_percent_of_the_mean_size": 42.3, "mean_absolute_difference_in_changes_between_members_as_percent_of_their_mean_size": 80.3}, "RPBE against r²SCAN+rVV10": {"on_each_member's_sign": {"agree": 2, "disagree": 1}, "on_each_pair's_order": {"agree": 3, "disagree": 0}, "mean_difference": 0.183, "mean_absolute_difference_as_percent_of_the_mean_size": 42.3, "mean_absolute_difference_in_changes_between_members_as_percent_of_their_mean_size": 83.3}}}, {"quantity": "the energy for the atom to leave with its ligands, in eV", "methods_and_checks": ["A model of a step in thermal atomic layer etching. Materials and reagents are varied systematically, so this pair needn't be a known or workable etch. Each value is the energy of its equation's right side less the left, so a large positive one is a very unfavourable step. What isn't in square brackets is a gas. Each gas is the one written molecule, though some would condense or form dimers, as those of Al and Ga do strongly. Plane-wave PAW DFT, with no zero-point terms. Learned potentials proposed the structures, r²SCAN+rVV10 converged them, and any other method is a single point on those. RPBE has no dispersion term, so can put a state that dispersion binds, as it does a large adsorbed molecule, far too high. This sort of step hasn't been checked against measurements on surfaces. With two or more ligands on the atom, one search alone can miss a far lower form. "], "members": [{"member": "bare CaO(100)", "note": "One of its states wasn't found as a sound minimum, though it may have one."}, {"member": "bare CoO(100)", "note": "[Co with 2 Cl and 2 CO, 2 H] → [vacancy, 2 H] + CoCl₂(CO)₂. In r²SCAN+rVV10 another spin of the surface lies within 0.3 eV, which the other methods didn't calculate and may prefer. On the surface CoC₂O₂Cl₂ is held as an anion, with a Bader charge of -0.8. With 2 Cl and 2 CO, the Co atom has moved 3.8 Å from its site, and is already partly removed. In the surface with 2 Cl and 2 CO on its Co atom and 2 H on its O atoms, the gap has all but closed in r²SCAN+rVV10, and the methods can differ much over that. In r²SCAN+rVV10 another spin of CoCl₂(CO)₂ lies within 0.3 eV, which the other methods didn't calculate and may prefer. By a learned potential, the surface with 2 Cl and 2 CO on its Co atom and 2 H on its O atoms is metastable by about 1.0 eV. HSE06-D3(BJ) and rev-vdW-DF2 are less sure here. Its own record lists a doubt.", "r²SCAN+rVV10": 3.25, "HSE06-D3(BJ)": 1.8, "rev-vdW-DF2": 3.17, "RPBE": 1.66}, {"member": "bare MgO(100)", "note": "One of its states wasn't found as a sound minimum, though it may have one."}, {"member": "bare NiO(100)", "note": "[Ni with 2 Cl and 2 CO, 2 H] → [vacancy, 2 H] + NiCl₂(CO)₂. In r²SCAN+rVV10 another spin of the surface lies within 0.3 eV, which the other methods didn't calculate and may prefer. With 2 Cl and 2 CO, the Ni atom has moved 3.5 Å from its site, and is already partly removed. By a learned potential, the surface with 2 Cl and 2 CO on its Ni atom and 2 H on its O atoms is metastable by about 0.8 eV. HSE06-D3(BJ) is less sure here. Its own record lists a doubt.", "r²SCAN+rVV10": 2.55, "HSE06-D3(BJ)": 1.57, "rev-vdW-DF2": 2.71, "RPBE": 1.15}, {"member": "bare wurtzite ZnO(10-10)", "note": "[Zn with 2 Cl and 2 CO, 2 H] → [vacancy, 2 H] + ZnCl₂(CO)₂. With 2 Cl and 2 CO, the Zn atom has moved 7.1 Å from its site, and is already partly removed. By a learned potential, the surface with 2 Cl and 2 CO on its Zn atom and 2 H on its O atoms is metastable by about 0.8 eV.", "r²SCAN+rVV10": 3.16, "HSE06-D3(BJ)": 3.19, "rev-vdW-DF2": 2.72, "RPBE": 1.46, "ωB97M-V": 3.09}], "agreement": {"margin": 0.03, "all methods but RPBE": {"on_each_member's_sign": {"agree": 3, "disagree": 0}, "on_each_pair's_order": {"agree": 1, "disagree": 1, "too_close_to_tell": 1}}, "all methods": {"on_each_member's_sign": {"agree": 3, "disagree": 0}, "on_each_pair's_order": {"agree": 1, "disagree": 1, "too_close_to_tell": 1}}, "HSE06-D3(BJ) against r²SCAN+rVV10": {"on_each_member's_sign": {"agree": 3, "disagree": 0}, "on_each_pair's_order": {"agree": 2, "disagree": 1}, "mean_difference": -0.8, "mean_absolute_difference_as_percent_of_the_mean_size": 27.5, "mean_absolute_difference_in_changes_between_members_as_percent_of_their_mean_size": 211.4}, "rev-vdW-DF2 against r²SCAN+rVV10": {"on_each_member's_sign": {"agree": 3, "disagree": 0}, "on_each_pair's_order": {"agree": 2, "disagree": 0, "too_close_to_tell": 1}, "mean_difference": -0.12, "mean_absolute_difference_as_percent_of_the_mean_size": 7.6, "mean_absolute_difference_in_changes_between_members_as_percent_of_their_mean_size": 85.7}, "RPBE against r²SCAN+rVV10": {"on_each_member's_sign": {"agree": 3, "disagree": 0}, "on_each_pair's_order": {"agree": 3, "disagree": 0}, "mean_difference": -1.56, "mean_absolute_difference_as_percent_of_the_mean_size": 52.3, "mean_absolute_difference_in_changes_between_members_as_percent_of_their_mean_size": 42.9}}}, {"quantity": "the energy of the whole removal from this site, in eV", "methods_and_checks": ["A model of a step in thermal atomic layer etching. Materials and reagents are varied systematically, so this pair needn't be a known or workable etch. Each value is the energy of its equation's right side less the left, so a large positive one is a very unfavourable step. What isn't in square brackets is a gas. Each gas is the one written molecule, though some would condense or form dimers, as those of Al and Ga do strongly. Plane-wave PAW DFT, with no zero-point terms. Learned potentials proposed the structures, r²SCAN+rVV10 converged them, and any other method is a single point on those. RPBE has no dispersion term, so can put a state that dispersion binds, as it does a large adsorbed molecule, far too high. This sort of step hasn't been checked against measurements on surfaces. With two or more ligands on the atom, one search alone can miss a far lower form. "], "members": [{"member": "bare CaO(100)", "note": "[surface] + 2 HCl + 2 CO → [vacancy, 2 H] + CaCl₂(CO)₂.", "r²SCAN+rVV10": -0.7, "HSE06-D3(BJ)": -0.47, "rev-vdW-DF2": -0.57, "RPBE": -0.87, "ωB97M-V": -0.5}, {"member": "bare CoO(100)", "note": "[surface] + 2 HCl + 2 CO → [vacancy, 2 H] + CoCl₂(CO)₂. In r²SCAN+rVV10 another spin of CoCl₂(CO)₂ lies within 0.3 eV, which the other methods didn't calculate and may prefer. The Co ion's spin changes, on which methods differ much. HSE06-D3(BJ) and rev-vdW-DF2 are less sure here. Its own record lists a doubt.", "r²SCAN+rVV10": -1.87, "HSE06-D3(BJ)": -0.9, "rev-vdW-DF2": -2.88, "RPBE": -2.34}, {"member": "bare MgO(100)", "note": "[surface] + 2 HCl + 2 CO → [vacancy, 2 H] + MgCl₂(CO)₂.", "r²SCAN+rVV10": 0.12, "HSE06-D3(BJ)": 0.41, "rev-vdW-DF2": 0.22, "RPBE": 0.22, "ωB97M-V": 0.31}, {"member": "bare NiO(100)", "note": "[surface] + 2 HCl + 2 CO → [vacancy, 2 H] + NiCl₂(CO)₂. The Ni ion's spin changes, on which methods differ much. HSE06-D3(BJ) is less sure here. Its own record lists a doubt.", "r²SCAN+rVV10": -1.35, "HSE06-D3(BJ)": -0.72, "rev-vdW-DF2": -2.12, "RPBE": -1.74, "ωB97M-V": -0.27}, {"member": "bare wurtzite ZnO(10-10)", "note": "[surface] + 2 HCl + 2 CO → [vacancy, 2 H] + ZnCl₂(CO)₂.", "r²SCAN+rVV10": -1.64, "HSE06-D3(BJ)": -1.56, "rev-vdW-DF2": -1.56, "RPBE": -1.62, "ωB97M-V": -1.5}], "agreement": {"margin": 0.03, "all methods but RPBE": {"on_each_member's_sign": {"agree": 5, "disagree": 0}, "on_each_pair's_order": {"agree": 7, "disagree": 3}}, "all methods": {"on_each_member's_sign": {"agree": 5, "disagree": 0}, "on_each_pair's_order": {"agree": 7, "disagree": 3}}, "HSE06-D3(BJ) against r²SCAN+rVV10": {"on_each_member's_sign": {"agree": 5, "disagree": 0}, "on_each_pair's_order": {"agree": 9, "disagree": 1}, "mean_difference": 0.44, "mean_absolute_difference_as_percent_of_the_mean_size": 38.7, "mean_absolute_difference_in_changes_between_members_as_percent_of_their_mean_size": 44.3}, "rev-vdW-DF2 against r²SCAN+rVV10": {"on_each_member's_sign": {"agree": 5, "disagree": 0}, "on_each_pair's_order": {"agree": 9, "disagree": 1}, "mean_difference": -0.294, "mean_absolute_difference_as_percent_of_the_mean_size": 36.8, "mean_absolute_difference_in_changes_between_members_as_percent_of_their_mean_size": 64.0}, "ωB97M-V against r²SCAN+rVV10": {"on_each_member's_sign": {"agree": 4, "disagree": 0}, "on_each_pair's_order": {"agree": 5, "disagree": 1}, "mean_difference": 0.402, "mean_absolute_difference_as_percent_of_the_mean_size": 42.3, "mean_absolute_difference_in_changes_between_members_as_percent_of_their_mean_size": 47.7}, "RPBE against r²SCAN+rVV10": {"on_each_member's_sign": {"agree": 5, "disagree": 0}, "on_each_pair's_order": {"agree": 9, "disagree": 1}, "mean_difference": -0.182, "mean_absolute_difference_as_percent_of_the_mean_size": 20.2, "mean_absolute_difference_in_changes_between_members_as_percent_of_their_mean_size": 31.5}}}, {"quantity": "the energy of the whole removal from the bulk crystal, in eV", "methods_and_checks": ["A model of a step in thermal atomic layer etching. Materials and reagents are varied systematically, so this pair needn't be a known or workable etch. Each value is the energy of its equation's right side less the left, so a large positive one is a very unfavourable step. What isn't in square brackets is a gas. Each gas is the one written molecule, though some would condense or form dimers, as those of Al and Ga do strongly. Plane-wave PAW DFT, with no zero-point terms. Learned potentials proposed the structures, r²SCAN+rVV10 converged them, and any other method is a single point on those. RPBE has no dispersion term, so can put a state that dispersion binds, as it does a large adsorbed molecule, far too high. This sort of step hasn't been checked against measurements on surfaces. With two or more ligands on the atom, one search alone can miss a far lower form. "], "members": [{"member": "bare CaO(100)", "note": "[Ca's share of the crystal] + 2 HCl + 2 CO → CaCl₂(CO)₂ + H₂O. It doesn't depend on the face.", "r²SCAN+rVV10": 0.1, "HSE06-D3(BJ)": 0.26, "rev-vdW-DF2": 0.11, "RPBE": -0.49, "ωB97M-V": 0.22}, {"member": "bare CoO(100)", "note": "[Co's share of the crystal] + 2 HCl + 2 CO → CoCl₂(CO)₂ + H₂O. In r²SCAN+rVV10 another spin of CoCl₂(CO)₂ lies within 0.3 eV, which the other methods didn't calculate and may prefer. The Co ion's spin changes, on which methods differ much. It doesn't depend on the face. Its own record lists a doubt.", "r²SCAN+rVV10": -1.2, "HSE06-D3(BJ)": -0.61, "rev-vdW-DF2": -1.88, "RPBE": -2.14}, {"member": "bare MgO(100)", "note": "[Mg's share of the crystal] + 2 HCl + 2 CO → MgCl₂(CO)₂ + H₂O. It doesn't depend on the face.", "r²SCAN+rVV10": 0.57, "HSE06-D3(BJ)": 0.77, "rev-vdW-DF2": 0.48, "RPBE": 0.0, "ωB97M-V": 0.7}, {"member": "bare NiO(100)", "note": "[Ni's share of the crystal] + 2 HCl + 2 CO → NiCl₂(CO)₂ + H₂O. The Ni ion's spin changes, on which methods differ much. It doesn't depend on the face. Its own record lists a doubt.", "r²SCAN+rVV10": -0.93, "HSE06-D3(BJ)": -0.51, "rev-vdW-DF2": -1.79, "RPBE": -2.04, "ωB97M-V": -0.02}, {"member": "bare wurtzite ZnO(10-10)", "note": "[Zn's share of the crystal] + 2 HCl + 2 CO → ZnCl₂(CO)₂ + H₂O. It doesn't depend on the face.", "r²SCAN+rVV10": -0.4, "HSE06-D3(BJ)": -0.4, "rev-vdW-DF2": -0.45, "RPBE": -0.87, "ωB97M-V": -0.24}], "agreement": {"margin": 0.03, "all methods but RPBE": {"on_each_member's_sign": {"agree": 4, "disagree": 0, "too_close_to_tell": 1}, "on_each_pair's_order": {"agree": 9, "disagree": 1}}, "all methods": {"on_each_member's_sign": {"agree": 2, "disagree": 1, "too_close_to_tell": 2}, "on_each_pair's_order": {"agree": 9, "disagree": 1}}, "HSE06-D3(BJ) against r²SCAN+rVV10": {"on_each_member's_sign": {"agree": 5, "disagree": 0}, "on_each_pair's_order": {"agree": 10, "disagree": 0}, "mean_difference": 0.274, "mean_absolute_difference_as_percent_of_the_mean_size": 42.8, "mean_absolute_difference_in_changes_between_members_as_percent_of_their_mean_size": 31.5}, "rev-vdW-DF2 against r²SCAN+rVV10": {"on_each_member's_sign": {"agree": 5, "disagree": 0}, "on_each_pair's_order": {"agree": 10, "disagree": 0}, "mean_difference": -0.334, "mean_absolute_difference_as_percent_of_the_mean_size": 52.8, "mean_absolute_difference_in_changes_between_members_as_percent_of_their_mean_size": 51.9}, "ωB97M-V against r²SCAN+rVV10": {"on_each_member's_sign": {"agree": 3, "disagree": 0, "too_close_to_tell": 1}, "on_each_pair's_order": {"agree": 5, "disagree": 1}, "mean_difference": 0.33, "mean_absolute_difference_as_percent_of_the_mean_size": 66.0, "mean_absolute_difference_in_changes_between_members_as_percent_of_their_mean_size": 48.0}, "RPBE against r²SCAN+rVV10": {"on_each_member's_sign": {"agree": 3, "disagree": 1, "too_close_to_tell": 1}, "on_each_pair's_order": {"agree": 10, "disagree": 0}, "mean_difference": -0.736, "mean_absolute_difference_as_percent_of_the_mean_size": 115.0, "mean_absolute_difference_in_changes_between_members_as_percent_of_their_mean_size": 36.1}}}]}